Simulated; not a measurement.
{"formula": "Ca2ScRh7P3", "space_group": "I-4m2", "property": "Bader charges", "method": {"name": "r²SCAN, with Bader's analysis of the density", "program": "our DFT code", "known_error": "In our tests on over 100 crystals, our DFT code's and VASP's mean charges of an element differed by 0.01 e in the median, and by about 0.3 e at most, in perchlorates, where our DFT code's match a calculation with all the electrons."}, "notes": ["Sites are numbered by element in the order of the structure's list, and are given only where an element's atoms differ by 0.05 e or more.", "A Bader charge is not an oxidation state: in a salt it's usually smaller, and in an alloy it also counts how the atoms share the space.", "Our own script averages the atoms' charges, and gives any maximum of the density on a bond between two like atoms of a non-metal or metalloid to those atoms.", "Electrons between the atoms, as in an electride, count as an atom's unless the density has a maximum there."], "structure": {"cell": {"a": 4.001, "c": 26.205}, "sites": [["Ca", "4e", 0, 0, 0.1632], ["Sc", "2a", 0, 0, 0], ["Rh", "2b", 0, 0, 0.5], ["Rh", "4e", 0, 0, 0.2886], ["Rh", "4f", 0, 0.5, 0.0752], ["Rh", "4f", 0, 0.5, 0.5749], ["P", "2c", 0, 0.5, 0.25], ["P", "4e", 0, 0, 0.3793]], "relaxed_in": "r²SCAN", "starting_structure": "a guess, made by putting other elements into another crystal's structure, and relaxing or resizing it with learned potentials"}, "values": {"mean_charges_e": {"Ca": 1.41, "Sc": 1.64, "Rh": -0.49, "P": -0.34}, "charges_of_unlike_sites_e": {"Rh1": -0.56, "Rh2": -0.51, "Rh3": -0.46, "Rh4": -0.46}, "mean_basin_volumes_Å3": {"Ca": 12.2, "Sc": 9.6, "Rh": 18.4, "P": 15.7}}, "ground_state": {"method": "r²SCAN", "program": "our DFT code", "energy_above_hull_meV_per_atom": 0, "magnetic_order": "none"}, "run_times": {"this_property": ["Our DFT code, r²SCAN single point with Bader charges (13 atoms, 576 k-points): 58 s on 4 vCPUs (AMD EPYC)."]}}